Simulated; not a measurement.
{"formula": "Na2Cu2PoO6", "space_group": "C2/m", "property": "magnetic ground state among collinear orders", "method": {"name": "r²SCAN", "program": "dft", "known_error": "On insulators without a U in our tests, it told rightly whether a magnet has a net moment or is an antiferromagnet in 124 of 135, missed measured ordered moments by 0.4 μB on average, and gave an order to 9 of 22 that really have none."}, "notes": ["The moments are spins alone, and a site's is that within a sphere whose radius is about 0.4 of its atom's shortest bond.", "A label such as O1 counts that element's sites, in the structure's order.", "The values with spin–orbit coupling rest on a further run, with no atom moved and the spins started along c. All the others leave it out.", "Nearly all the compounds of Po from which the hull is built are copies of like elements' compounds, so a missing competing phase is likelier than usual."], "caution": "Some of these results are doubtful; see the notes after them.", "structure": {"cell": {"a": 5.957, "b": 8.818, "c": 6.052, "beta": 115}, "sites": [["Na", "4g", 0, 0.1858, 0], ["Cu", "4h", 0, 0.3373, 0.5], ["Po", "2c", 0, 0, 0.5], ["O", "4i", 0.2565, 0, 0.3394], ["O", "8j", 0.1865, 0.1752, 0.7212]], "relaxed_in": "r²SCAN", "starting_structure": "a guess, made by putting other elements into another crystal's structure, with its cell estimated from like compounds, by learned potentials and a fit to DFT's volumes"}, "values": {"magnetic_order": "antiferromagnetic", "kind_of_order_is_decided_in_this_method": true, "net_moment_μB_per_formula_unit": 0.0, "site_moments_μB": {"Cu": [0.64, -0.64], "O1": [0.14, -0.14], "O2": [0.09, -0.09]}, "with_spin_orbit": {"sizes_of_spin_moments_μB": {"Cu": 0.64}}, "without_it_on_the_same_k_points": {"sizes_of_spin_moments_μB": {"Cu": 0.64}}, "list_of_orders": [{"order": "the ground state's order (spins opposed in none of the Cu–Cu pairs at 2.87 Å, half at 3.35 Å and none at 6.05 Å)", "energy_meV_per_magnetic_atom": -11.6}, {"order": "spins opposed in none of the Cu–Cu pairs at 2.87 Å, half at 3.35 Å and all at 6.05 Å", "energy_meV_per_magnetic_atom": -11.5}, {"order": "spins opposed in all of the Cu–Cu pairs at 2.87 Å, all at 3.35 Å and all at 6.05 Å", "energy_meV_per_magnetic_atom": -8.5}, {"order": "spins opposed in all of the Cu–Cu pairs at 2.87 Å, all at 3.35 Å and none at 6.05 Å", "energy_meV_per_magnetic_atom": -8.4}, {"order": "parallel spins", "energy_meV_per_magnetic_atom": 0}]}, "ground_state": {"method": "r²SCAN", "program": "dft", "energy_above_hull_meV_per_atom": 49}, "notes_on_the_results": {"notes": ["By their coarse meshes of k-points, the list's energies can be several meV off.", "Spins are parallel out to 2.87 Å, and opposed in half of the Cu–Cu pairs at 3.35 Å. The spins form (110) layers 1.5 to 3.1 Å apart, two up and two down.", "This is the lowest state found from 13 collinear starts. The list's distances and energies, per Cu, are from rougher runs with fewer k-points, on the structure relaxed from parallel spins. With the full k-points, and relaxed only where that promised a gain, this state lies 11.6 meV per Cu below parallel spins. Relaxing this order promised next to no gain, so its structure is the one to which the parallel start relaxed. The list leaves out further states, from −5.6 up.", "Without a U, the gap in r²SCAN of a compound with moments on an open d shell can be several times too narrow."]}}